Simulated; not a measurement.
{"property": "nucleation of a metal on a surface: a small cluster", "metal": "Al", "atoms": 3, "substrate": "Si(100)-(2×1), with one H on each dimer atom", "series": ["Al clusters on Si(100)-(2×1), with one H on each dimer atom, by the number of atoms", "Clusters of 3 atoms on Si(100)-(2×1), with one H on each dimer atom, by the metal", "Clusters of 3 Al atoms, by the substrate"], "slab": "The slab was cut from the bulk crystal, with 7 atomic layers and an H-capped back. The lowest 2 layers and their H are held. Its cell has 80 atoms. This is the flat monohydride, whereas a wafer that was last cleaned in HF is rougher and richer in H.", "method": "Plane-wave PAW DFT, with a dipole correction, a 2×2 k-mesh shifted off Γ and 0.03 eV of Gaussian smearing, from which the energies are extrapolated to none. r²SCAN+rVV10 (cutoff 510 eV) chose the structures. PBEsol (510 eV) and rev-vdW-DF2 (510 eV) relaxed those again wherever they give a value, with no wider search. All are on r²SCAN+rVV10's lattice. In the DFT code each final energy had a search for lower electronic states with collinear spins, which doesn't try every magnetic order. There is no spin–orbit, zero-point or thermal term, and no vibrations were calculated. The free atom is in each method's lowest state, which needn't be the real atom's.", "search": "The learned potentials PET-MAD-S v1.6.0 and PET-OMat-S v1.0.0 (with D3) and a third one relaxed 594 random, grown and altered starts, some of them as deep as the lone adatom, and any that split or came within 4.3 Å of its periodic image was dropped. r²SCAN+rVV10 at 450 eV on a 1×1 k-mesh shifted off Γ began to relax 13 of their low structures, and went on with 1, of which 1 had the full settings. A potential also chose some of the relaxations' steps, but every structure here ends on DFT's own forces (at most 0.06 eV/Å, or 0.08 in the other relaxed methods). PBEsol's values for the lone adatom are from another structure, which another search had chosen, and which is 0.25 eV lower in that method. The lone adatom was relaxed from a structure that another search had found. In rev-vdW-DF2 the lone adatom is a lower one, at another site or spin than the one that is printed, from a separate search for its diffusion in the same cell. The clusters had no such search, so that is left out of the agreement on the binding's sign.", "definitions": "On the learned potentials most of this metal's clusters break bonds of this surface, so flat and heaped ones aren't compared. The energies are of the lowest structure that was met by relaxing clusters onto the surface, and include any reaction, so the binding against free atoms is only a lower bound. A positive binding is a gain.", "known_errors": "This method missed our own marks against measurements. In r²SCAN+rVV10, dimers' binding on metals had a median error of 47% (0.09 eV; always guessing the measured median gives 34%), too strong in 6 of 14, with the right sign in 10 of 11 changes over 0.1 eV. Lone atoms' binding, nearly all on metals, had a median error of 26% (0.53 eV; always guessing the measured median gives 15%), too strong in 21 of 26, with the right sign in 48 of 62 changes over 0.1 eV. Whether the flat cluster of six is the lower gave the observed wetting in 50 of 59 pairs, and wrongly said 'wets' in 9 and 'does not wet' in 0, while guessing that metals alone are wetted gets 50. No nitride, silica or passivated face was among these. A search of twice the effort from another seed, on 5 random pairs of this sort, ended over 0.1 eV lower for 3 of 10 structures and as much higher for 1 (by at most 0.6 eV, or 4% of that one's binding against free atoms).", "doubts": ["Some of these results are doubtful; see the notes after them."], "energies_eV": {"binding per atom, against lone adatoms": {"r²SCAN+rVV10": 1.1, "PBEsol": 0.81, "rev-vdW-DF2": 1.01}, "energy per atom over the bulk metal": {"r²SCAN+rVV10": 1.24, "PBEsol": 1.23, "rev-vdW-DF2": 1.06}, "binding per atom, against free atoms": {"r²SCAN+rVV10": 2.49, "PBEsol": 2.58, "rev-vdW-DF2": 2.28}}, "agreement_on_the_sign": {"binding per atom, against lone adatoms": "all 2 methods agree"}, "structures_in_r²SCAN+rVV10": {"surface_cell_ang": [[10.87, 0.0], [0.0, 10.87]], "lowest": {"shape": "planar", "distances_between_neighbours_ang": [2.51, 2.74, 2.75], "each_atom's_nearest_in_the_slab_ang": ["Si 2.65, Si 2.85, Si 2.88", "H 1.58, Si 2.50", "H 1.58, Si 2.50"], "heights_over_the_clean_slab's_highest_atom_but_H_ang": [0.86, 2.46, 2.46], "slab_bonds_parted": {"H–Si": 2}, "largest_move_of_a_slab_atom_but_H_ang": 0.13, "atoms'_Hirshfeld_moments_muB": [0.2, 0.2, 0.2], "moment_of_the_cell_muB": 1.0, "highest_filled_and_lowest_empty_level_on_the_mesh_from_the_vacuum_eV": [-4.51, -3.9], "binding_within_the_cluster_lifted_off_and_frozen_eV": 4.07, "binding_of_that_frozen_cluster_to_the_slab_eV": 3.41, "distance_to_its_periodic_image_ang": 8.8, "atoms_from_its_middle_ang": ["Al 0.88 -0.86 -1.07", "Al -1.31 -0.48 0.53", "Al 0.43 1.34 0.53"], "nearest_slab_atoms_ang": ["H -1.99 -1.42 1.62", "H 1.34 2.07 1.60", "Si -1.88 -0.79 -1.88", "Si 0.78 1.87 -1.89", "Si -0.18 0.16 -3.27", "Si 2.67 -2.68 -3.07", "H -1.31 3.98 -0.55", "H 4.18 -1.41 -0.50"]}}, "lone_adatom": {"binding_against_the_free_atom_eV": {"r²SCAN+rVV10": 1.39, "PBEsol": 1.77, "rev-vdW-DF2": 1.27}, "in_r²SCAN+rVV10": {"each_atom's_nearest_in_the_slab_ang": ["H 1.60, Si 2.43"], "heights_over_the_clean_slab's_highest_atom_but_H_ang": [2.44], "slab_bonds_parted": {"H–Si": 1}, "largest_move_of_a_slab_atom_but_H_ang": 0.04, "bader_charge_e": 1.37, "atoms'_Hirshfeld_moments_muB": [0.7], "moment_of_the_cell_muB": 1.0, "highest_filled_and_lowest_empty_level_on_the_mesh_from_the_vacuum_eV": [-4.84, -3.53]}}, "free_atom's_unpaired_electrons": {"r²SCAN+rVV10": 1.0, "PBEsol": 1.0, "rev-vdW-DF2": 1.0, "HSE06+D3(BJ)": 1.0}, "bulk_metal_cohesive_energy_eV": {"r²SCAN+rVV10": 3.74, "PBEsol": 3.81, "rev-vdW-DF2": 3.35}, "clean_slab_in_r²SCAN+rVV10": {"band_edges_from_the_vacuum_on_a_2x2_mesh_through_Gamma_eV": [-5.19, -3.77]}, "other_runs": "Those of the lone adatom, the clean slab and the other references are in this pair's record of two atoms, and each smaller cluster's in its own.", "notes_on_the_results": {"doubts": ["On the learned potentials, bonds of the slab parted under 69% of the clusters of four that were let down on it. Such structures are many, so a lower one may well have been missed, for the lone adatom too."]}, "run_times": ["relaxations with a learned potential, and not DFT, 2 runs (83 atoms): 11 to 20 s each on one shared H100.", "search for a cluster's structures on the learned potential PET-MAD-S v1.6.0 (83 atoms): 844 s on 8 vCPUs (Intel Xeon).", "search for a cluster's structures on the learned potential PET-OMat-S v1.0.0 (83 atoms): 469 s on 8 vCPUs (Intel Xeon).", "r²SCAN+rVV10 points of a first look at a cluster, in the DFT code, 5 runs (83 atoms): 46 to 165 s each on 8 vCPUs (AMD EPYC, AMD EPYC 9755, Intel Xeon).", "r²SCAN+rVV10 points of a first look at a cluster (first steps chosen on PET-MAD-S v1.6.0, corrected to them), in the DFT code, 3 runs (83 atoms): 110 to 224 s each on 8 vCPUs (AMD EPYC 9755, Intel Xeon).", "r²SCAN+rVV10 points of a first look at a cluster (first steps chosen on PET-OMat-S v1.0.0, corrected to them), in the DFT code (83 atoms): 84 s on 8 vCPUs (AMD EPYC).", "r²SCAN+rVV10 points that relax a cluster, in the DFT code (83 atoms): 45 s on 8 vCPUs (AMD EPYC).", "r²SCAN+rVV10 points that relax a cluster, with the search for lower states, in the DFT code (83 atoms): 191 s on 16 vCPUs (AMD EPYC).", "search for a cluster's structures at the lone adatom's depth, on the learned potential PET-MAD-S v1.6.0 (83 atoms): 98 s on 16 vCPUs (AMD EPYC).", "search for a cluster's structures at the lone adatom's depth, on the learned potential PET-OMat-S v1.0.0 (83 atoms): 52 s on 16 vCPUs (AMD EPYC).", "r²SCAN+rVV10 points of a first look at a cluster (first steps chosen on PET-MAD-S v1.6.0, corrected to them), in the DFT code, 2 runs (83 atoms): 18 to 29 s each on one H100.", "r²SCAN+rVV10 points of a first look at a cluster (first steps chosen on PET-OMat-S v1.0.0, corrected to them), in the DFT code, 2 runs (83 atoms): 16 s each on one H100.", "PBEsol points that relax a cluster, with the search for lower states, in the DFT code (83 atoms): 354 s on 16 vCPUs (Intel Xeon).", "rev-vdW-DF2 points that relax a cluster, with the search for lower states, in the DFT code (83 atoms): 210 s on 16 vCPUs (Intel Xeon).", "r²SCAN+rVV10 single points of a cluster lifted off its slab, with the search for lower states, in the DFT code (3 atoms): 138 s on 8 vCPUs (AMD EPYC 9755)."]}